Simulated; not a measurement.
{"material": "Pmmn TaNi₃(100) on F-43m AlAs(110)", "family": "metals on semiconductors and insulators", "design": {"substrate": "AlAs", "film": "TaNi3", "fit": 1}, "method": "One abrupt interface between two stoichiometric slabs in vacuum, at 0 K, with the film strained to the substrate. Indices are on the axes of each space group's standard setting. Each crystal was relaxed beforehand in r²SCAN+rVV10 in VASP. The learned potential PET-MAD ranked its faces and endings, and with D3 chose the arrangement, and but for magnetic metals and some other magnets set the film's thinning and inner displacements and each slab's far face, which DFT holds as they are. r²SCAN+rVV10 in our DFT code (PAW, 480 eV, dipole correction) relaxed up to 6 Å on each side of the interface, and the same atoms of each slab alone, for up to three pairs of endings. The values are those of the pair with the highest work of separation less the cost of its two cuts, which is the potential's less what the bare slabs gain in DFT. Band edges are those of the unstrained bulk crystals in HSE06, plus any spin–orbit shift from r²SCAN in VASP, lined up by the atoms' potentials in each slab's middle, and followed to the interface along any field there.", "check_against_measurements": {"summary": "The barriers were compared with published measurements on 249 pairs, whatever face was measured and with a pair's two barriers related by its measured gap, and were 0.45 eV off for electrons and 0.53 for holes (root mean square), with the largest misses on wide gaps. Their differences between two substrates under one metal beat predicting none, though for electrons only narrowly without the gaps of over 5 eV, but those between two metals on one substrate didn't: they were 0.44 eV off against 0.38, though 70% of those measured at 0.2 eV or more had the right sign. The works were compared with those of 62 pairs, mostly from liquid drops on ceramics or glass and then raised by 28% (the median by which the solid metals' calculated surface energies exceed their liquids' measured surface tensions), and were 0.76 J/m² too high on average, most of all on nitrides, SiC and diamond, and their differences were worse than predicting none (1.04 against 0.54 J/m²). The dipole is unchecked. Where two metals' barriers were calculated to differ by 0.65 eV or more, the measured difference was typically a third of that, so a ranking of metals is the calculation's, and may not hold in real contacts. The 25 electron barriers that were calculated at 0.6 eV or less, with 1.5 eV or more for holes, were 0.5 eV too low on average. About a fifth of the library was added after this comparison: most of its magnets, ordered alloys and semimetals, every crystal of over 24 atoms, and those with Pr, Nd or a noble gas. Eleven electron barriers with those metals, seven of them Cr's, were then 0.77 eV off, or 0.43 without Cr on BN, which was 2.2 eV too low. Three more were stopped unfinished.", "properties": {"electron barrier": {"bar": "missed, with an error in a change of substrate of 0.63 eV, against a bar of 0.40 and 1.31 for predicting no change", "least_change_taken_as_resolved": "0.65 eV"}, "hole barrier": {"bar": "missed, with an error in a change of substrate of 0.80 eV, against a bar of 0.40 and 1.71 for predicting no change", "least_change_taken_as_resolved": "0.8 eV"}}, "failed": {"a barrier's change between two metals on one substrate": "an error of 0.44 eV, against a bar of 0.40 and 0.38 for predicting no change", "work of separation": "an error in a change of 1.04 J/m², against a bar of 0.45 and 0.54 for predicting no change"}}, "known_limit": "Against measurements of liquid metals on crystals with a gap, this method's works of separation did worse than predicting no change. They are those of ideal, clean faces, and can be many times the measured ones, above all on diamond, SiC and nitrides. Our DFT code often warns that a k-mesh, which is shifted off Γ, lacks the crystal's symmetry. For 107 bulk crystals with that warning, the HSE06 gaps were within 0.1 eV of VASP's. Its effect on the slabs is untested.", "warnings": ["Nothing tests how far the two crystals would react in time, or whether this interface could be grown. Other faces, endings or oxygen contents can give very different values."], "substrate": {"formula": "AlAs", "space_group": "F-43m", "lattice_lengths_A": [5.667, 5.667, 5.667], "face": "(110)", "cells_in_the_ending": 1, "outer_planes_before_relaxing": "AlAs, AlAs at 2.0 Å", "on_the_relaxed_bare_face": "each element's outermost atom lies at a depth of 0.0 Å for As and 0.7 Å for Al", "hse06_gap_eV": 1.98, "r2scan_rvv10_gap_without_spin_orbit_coupling_eV": 1.76, "spin_orbit_coupling_included": true, "bare_ionisation_energy_eV": 5.74, "bare_electron_affinity_eV": 3.76}, "film": {"formula": "TaNi3", "space_group": "Pmmn", "lattice_lengths_A": [4.198, 5.043, 4.493], "face": "(100)", "cells_in_the_ending": 1, "outer_planes_before_relaxing": "TaNi₃, TaNi₃ at 2.1 Å", "on_the_relaxed_bare_face": "each element's outermost atom lies at a depth of 0.0 Å for Ni and 0.1 Å for Ta", "note": "The lattice lengths are the unstrained crystal's, and the bare levels the strained film's.", "bare_work_function_eV": 4.96}, "fit": "4 cells of TaNi₃(100) on 4 of AlAs(110), with [01-1] along [1-1-2], in 90.8 Å² and 168 atoms; the film is strained by +3.9% and −3.5% in the plane and +0.1% along its normal", "values": {"electron_barrier_eV": 0.8, "hole_barrier_eV": 1.18, "work_of_separation_J_per_m2": 2.49, "shortest_distance_across_A": 2.31, "interface_dipole_eV": 0.39}, "standard_errors": {}, "definitions": {"electron_barrier_eV": "The substrate's conduction edge less the Fermi level.", "hole_barrier_eV": "The Fermi level less the substrate's valence edge.", "work_of_separation_J_per_m2": "The energy to part the interface into two relaxed slabs, with the film still strained.", "shortest_distance_across_A": "The shortest distance between an atom of the substrate and one of the film.", "interface_dipole_eV": "How far joining raises the film's levels against the substrate's, from where a common vacuum level puts them."}, "search": ["the learned potential PET-MAD, with D3's dispersion, relaxed 32 placings, and has a work of separation of 2.52 J/m² for this one", "AlAs ends, before relaxing and in one cell of its face, in AlAs, AlAs at 2.0 Å", "TaNi₃ ends, before relaxing and in one cell of its face, in TaNi₃, TaNi₃ at 2.1 Å"], "other_endings": [], "bonding": "shortest distance across 2.31 Å (Ni–Al, the film's atom first); contacts within 1.17 times their covalent radii and 0.7 Å of both atoms' shortest: Ni–Al 11.0 per nm² at 2.31–2.62 Å, Ni–As 8.8 per nm² at 2.33–2.63 Å, Ta–As 4.4 per nm² at 2.69–2.81 Å, Ta–Al 2.2 per nm² at 2.72–2.80 Å", "structure": {"cell_A": [[4.007, 5.667, 0.0], [-12.022, 5.667, 0.0], [0.0, 0.0, 43.2]], "symbols": "Al As Al As Al As Al As Al As Al As Al As Al As Al As Al As Al As Al As Al As Al As Al As Al As Al As Al As Al As Al As Al As Al As Al As Al As Al As Al As Al As Al As Al As Al As Al As Al As Al As Al As Al As Al As Ta Ni Ni Ni Ta Ni Ni Ni Ta Ni Ni Ni Ta Ni Ni Ni Ta Ni Ni Ni Ta Ni Ni Ni Ta Ni Ni Ni Ta Ni Ni Ni Ta Ni Ni Ni Ta Ni Ni Ni Ta Ni Ni Ni Ta Ni Ni Ni Ta Ni Ni Ni Ta Ni Ni Ni Ta Ni Ni Ni Ta Ni Ni Ni Ta Ni Ni Ni Ta Ni Ni Ni Ta Ni Ni Ni Ta Ni Ni Ni Ta Ni Ni Ni Ta Ni Ni Ni Ta Ni Ni Ni Ta Ni Ni Ni", "substrate_atoms": 72, "positions_from_the_learned_potential_A": [[-8.02, 5.24, 7.92], [-6.01, 9.75, 7.24], [-6.01, 8.52, 9.37], [-8.02, 7.09, 9.48], [-8.01, 5.65, 11.48], [-6.01, 9.89, 11.44], [-6.01, 8.5, 13.46], [-8.01, 7.08, 13.46], [-8.01, 5.67, 15.47], [-6.01, 9.92, 15.47], [-6.01, 8.5, 17.47], [-8.01, 7.08, 17.47], [-7.99, 5.65, 19.44], [-6.01, 9.98, 19.45], [-5.99, 8.55, 21.38], [-8.01, 7.17, 21.37], [-8.06, 6.02, 23.47], [-5.86, 9.85, 23.47], [-4.01, 5.24, 7.92], [-6.01, 4.08, 7.24], [-6.01, 2.85, 9.37], [-4.01, 7.09, 9.48], [-4.01, 5.65, 11.48], [-6.01, 4.22, 11.44], [-2.0, 8.5, 13.46], [-4.01, 7.08, 13.46], [-4.01, 5.67, 15.47], [-6.01, 4.25, 15.47], [-6.01, 2.83, 17.47], [-4.01, 7.08, 17.47], [-4.04, 5.61, 19.42], [-6.02, 4.18, 19.53], [-2.0, 8.32, 21.47], [-4.08, 7.05, 21.38], [-4.44, 5.85, 23.46], [-6.19, 4.0, 23.53], [-8.02, 10.91, 7.92], [2.0, 4.08, 7.24], [2.0, 2.85, 9.37], [-0.0, 1.43, 9.48], [-8.01, 11.32, 11.48], [2.0, 4.22, 11.44], [2.0, 2.83, 13.46], [-0.0, 1.42, 13.46], [-0.0, 0.0, 15.47], [2.0, 4.25, 15.47], [2.0, 2.83, 17.47], [0.0, 1.42, 17.47], [0.03, 0.08, 19.49], [2.04, 4.34, 19.43], [2.08, 3.01, 21.45], [0.08, 1.6, 21.45], [-11.52, 6.18, 23.57], [2.39, 4.43, 23.49], [-0.0, 5.24, 7.92], [-2.01, 4.08, 7.24], [-2.0, 2.85, 9.37], [-0.0, 7.09, 9.48], [0.0, 5.65, 11.48], [-2.0, 4.22, 11.44], [-2.0, 2.83, 13.46], [0.0, 7.08, 13.46], [-0.0, 5.67, 15.47], [-2.0, 4.25, 15.47], [-2.0, 2.83, 17.47], [0.0, 7.08, 17.47], [-0.03, 5.64, 19.46], [-2.04, 4.21, 19.5], [-2.11, 2.74, 21.47], [-0.03, 6.87, 21.58], [-0.11, 5.43, 23.69], [-2.4, 4.08, 23.49], [-5.18, 3.5, 35.88], [-2.66, 4.16, 35.95], [-0.95, 2.4, 35.96], [-3.38, 1.71, 35.95], [-1.94, 1.32, 33.89], [-0.46, 6.37, 33.89], [-1.19, 3.82, 33.88], [-3.72, 3.12, 33.88], [-5.17, 3.51, 31.78], [-2.64, 4.11, 31.79], [-0.9, 2.43, 31.79], [-3.41, 1.71, 31.79], [-1.93, 1.32, 29.71], [-0.45, 6.41, 29.72], [-1.21, 3.81, 29.71], [-3.7, 3.14, 29.7], [-5.15, 3.53, 27.59], [-2.62, 4.17, 27.62], [-0.9, 2.45, 27.58], [-3.35, 1.78, 27.63], [-1.96, 1.38, 25.55], [-0.41, 6.48, 25.71], [-1.14, 3.84, 25.5], [-3.65, 3.18, 25.47], [-11.19, 6.34, 35.88], [-8.67, 6.99, 35.95], [-6.96, 5.23, 35.96], [-9.39, 4.54, 35.95], [-7.95, 4.15, 33.89], [-6.47, 9.2, 33.89], [-7.2, 6.66, 33.88], [-9.73, 5.95, 33.88], [-11.18, 6.34, 31.78], [-8.65, 6.95, 31.79], [-6.91, 5.27, 31.79], [-9.42, 4.55, 31.79], [-7.96, 4.16, 29.69], [-6.48, 9.21, 29.69], [-7.22, 6.64, 29.69], [-9.73, 5.94, 29.68], [-11.2, 6.33, 27.56], [-8.69, 6.94, 27.59], [-6.91, 5.26, 27.59], [-9.44, 4.55, 27.57], [-7.98, 4.14, 25.53], [-6.55, 9.14, 25.56], [-7.24, 6.65, 25.54], [-9.79, 5.94, 25.32], [-6.18, 7.76, 35.88], [-3.66, 8.41, 35.95], [-1.95, 6.65, 35.96], [-4.38, 5.96, 35.95], [-2.94, 5.57, 33.89], [-5.47, 4.95, 33.89], [-2.19, 8.07, 33.88], [-4.72, 7.37, 33.88], [-6.17, 7.76, 31.78], [-3.64, 8.37, 31.79], [-1.9, 6.68, 31.79], [-4.41, 5.96, 31.79], [-2.94, 5.58, 29.71], [-5.47, 4.97, 29.69], [-2.22, 8.09, 29.7], [-4.7, 7.37, 29.69], [-6.17, 7.75, 27.61], [-3.65, 8.39, 27.56], [-1.88, 6.75, 27.66], [-4.4, 5.98, 27.6], [-2.82, 5.7, 25.63], [-5.41, 5.0, 25.54], [-2.13, 8.15, 25.41], [-4.67, 7.37, 25.44], [-0.17, 4.92, 35.88], [2.35, 5.57, 35.95], [-7.97, 9.48, 35.96], [1.63, 3.12, 35.95], [-8.95, 8.4, 33.89], [0.54, 2.11, 33.89], [-8.2, 10.91, 33.88], [1.29, 4.54, 33.88], [-0.16, 4.93, 31.78], [2.37, 5.53, 31.79], [-7.91, 9.52, 31.79], [1.6, 3.13, 31.79], [-8.95, 8.4, 29.68], [0.54, 2.13, 29.68], [-8.22, 10.89, 29.67], [1.32, 4.53, 29.7], [-0.16, 4.94, 27.66], [2.34, 5.57, 27.59], [-7.94, 9.49, 27.56], [1.6, 3.13, 27.57], [-9.02, 8.35, 25.49], [0.51, 2.05, 25.5], [-8.3, 10.87, 25.52], [1.23, 4.54, 25.55]], "relaxed_positions_A": [[-8.02, 5.24, 7.92], [-6.01, 9.75, 7.24], [-6.01, 8.52, 9.37], [-8.02, 7.09, 9.48], [-8.01, 5.65, 11.48], [-6.01, 9.89, 11.44], [-6.01, 8.5, 13.46], [-8.01, 7.08, 13.46], [-8.01, 5.67, 15.47], [-6.01, 9.92, 15.47], [-6.01, 8.5, 17.47], [-8.01, 7.08, 17.47], [-7.99, 5.64, 19.44], [-6.02, 9.97, 19.44], [-5.99, 8.52, 21.39], [-8.01, 7.16, 21.35], [-8.11, 6.03, 23.47], [-5.89, 9.85, 23.44], [-4.01, 5.24, 7.92], [-6.01, 4.08, 7.24], [-6.01, 2.85, 9.37], [-4.01, 7.09, 9.48], [-4.01, 5.65, 11.48], [-6.01, 4.22, 11.44], [-2.0, 8.5, 13.46], [-4.01, 7.08, 13.46], [-4.01, 5.67, 15.47], [-6.01, 4.25, 15.47], [-6.01, 2.83, 17.47], [-4.01, 7.08, 17.47], [-4.03, 5.6, 19.42], [-6.02, 4.17, 19.53], [-1.99, 8.33, 21.51], [-4.06, 7.05, 21.36], [-4.41, 5.89, 23.46], [-6.17, 4.05, 23.55], [-8.02, 10.91, 7.92], [2.0, 4.08, 7.24], [2.0, 2.85, 9.37], [-0.0, 1.43, 9.48], [-8.01, 11.32, 11.48], [2.0, 4.22, 11.44], [2.0, 2.83, 13.46], [0.0, 1.42, 13.46], [0.0, 0.0, 15.47], [2.0, 4.25, 15.47], [2.0, 2.83, 17.47], [0.0, 1.42, 17.47], [0.03, 0.09, 19.51], [2.04, 4.33, 19.43], [2.08, 3.02, 21.47], [0.07, 1.61, 21.46], [-11.53, 6.13, 23.56], [2.4, 4.43, 23.51], [-0.0, 5.24, 7.92], [-2.01, 4.08, 7.24], [-2.0, 2.85, 9.37], [-0.0, 7.09, 9.48], [0.0, 5.65, 11.48], [-2.0, 4.22, 11.44], [-2.0, 2.83, 13.46], [0.0, 7.08, 13.46], [0.0, 5.67, 15.47], [-2.0, 4.25, 15.47], [-2.0, 2.83, 17.47], [0.0, 7.08, 17.47], [-0.03, 5.64, 19.48], [-2.03, 4.2, 19.5], [-2.12, 2.74, 21.49], [-0.03, 6.86, 21.6], [-0.13, 5.38, 23.69], [-2.37, 4.1, 23.51], [-5.17, 3.51, 35.91], [-2.66, 4.16, 35.97], [-0.95, 2.4, 35.98], [-3.37, 1.72, 35.98], [-1.94, 1.32, 33.92], [-0.46, 6.37, 33.92], [-1.19, 3.83, 33.91], [-3.71, 3.13, 33.9], [-5.17, 3.52, 31.81], [-2.64, 4.12, 31.82], [-0.9, 2.44, 31.82], [-3.41, 1.72, 31.82], [-1.93, 1.31, 29.72], [-0.45, 6.42, 29.74], [-1.2, 3.81, 29.72], [-3.69, 3.14, 29.73], [-5.17, 3.53, 27.62], [-2.62, 4.16, 27.65], [-0.9, 2.45, 27.59], [-3.36, 1.78, 27.65], [-1.98, 1.36, 25.56], [-0.42, 6.5, 25.69], [-1.15, 3.84, 25.55], [-3.65, 3.18, 25.53], [-11.18, 6.35, 35.91], [-8.67, 7.0, 35.97], [-6.96, 5.24, 35.98], [-9.38, 4.55, 35.98], [-7.95, 4.16, 33.92], [-6.47, 9.21, 33.92], [-7.2, 6.66, 33.91], [-9.73, 5.96, 33.9], [-11.18, 6.35, 31.81], [-8.65, 6.96, 31.82], [-6.91, 5.28, 31.82], [-9.42, 4.56, 31.82], [-7.96, 4.15, 29.7], [-6.48, 9.22, 29.7], [-7.21, 6.64, 29.71], [-9.72, 5.95, 29.71], [-11.18, 6.35, 27.6], [-8.68, 6.97, 27.61], [-6.93, 5.26, 27.59], [-9.42, 4.56, 27.57], [-8.0, 4.12, 25.51], [-6.55, 9.15, 25.56], [-7.25, 6.67, 25.54], [-9.78, 5.96, 25.38], [-6.18, 7.76, 35.91], [-3.66, 8.41, 35.97], [-1.95, 6.65, 35.98], [-4.38, 5.97, 35.98], [-2.94, 5.57, 33.92], [-5.47, 4.96, 33.92], [-2.19, 8.08, 33.91], [-4.72, 7.38, 33.9], [-6.17, 7.77, 31.81], [-3.64, 8.37, 31.82], [-1.9, 6.69, 31.82], [-4.41, 5.97, 31.82], [-2.94, 5.58, 29.73], [-5.47, 4.97, 29.72], [-2.2, 8.09, 29.73], [-4.69, 7.38, 29.72], [-6.16, 7.76, 27.63], [-3.64, 8.39, 27.56], [-1.89, 6.75, 27.68], [-4.41, 5.98, 27.63], [-2.83, 5.69, 25.67], [-5.41, 5.01, 25.56], [-2.12, 8.17, 25.42], [-4.7, 7.37, 25.46], [-0.16, 4.93, 35.91], [2.35, 5.58, 35.97], [-7.96, 9.49, 35.98], [1.64, 3.13, 35.98], [-8.95, 8.41, 33.92], [0.54, 2.12, 33.92], [-8.2, 10.91, 33.91], [1.29, 4.54, 33.9], [-0.16, 4.94, 31.81], [2.37, 5.54, 31.82], [-7.91, 9.53, 31.82], [1.6, 3.14, 31.82], [-8.95, 8.39, 29.7], [0.55, 2.13, 29.7], [-8.2, 10.9, 29.7], [1.33, 4.53, 29.72], [-0.16, 4.96, 27.68], [2.36, 5.58, 27.61], [-7.94, 9.5, 27.57], [1.59, 3.13, 27.57], [-9.01, 8.36, 25.51], [0.49, 2.05, 25.49], [-8.27, 10.9, 25.57], [1.21, 4.54, 25.57]], "largest_force_eV_per_A": 0.024}, "run_times": ["structure search with the learned potential PET-MAD and D3 (168 atoms): 330 s on 16 vCPUs (AMD EPYC).", "r²SCAN+rVV10 potentials and edges of a bulk crystal in our DFT code (2 atoms): 4 s on 16 vCPUs (AMD EPYC).", "HSE06 band edges of a bulk crystal in our DFT code (2 atoms): 6 s on 16 vCPUs (AMD EPYC).", "r²SCAN+rVV10 relaxation of a slab in our DFT code, 3 runs (72 to 168 atoms): 72 to 500 s each on 16 vCPUs (AMD EPYC, Intel Xeon).", "r²SCAN+rVV10 single point of a slab in our DFT code (168 atoms): 435 s on 60 vCPUs (Intel Xeon).", "r²SCAN+rVV10 single point of a slab in our DFT code, 2 runs (72 to 96 atoms): 123 to 219 s each on 16 vCPUs (AMD EPYC)."]}